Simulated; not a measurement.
{"material": "4H SiC(0001)A on P-3m1 ZrS₂(0001)", "family": "junctions of semiconductors and insulators", "design": {"substrate": "ZrS2", "film": "SiC 4H", "fit": 1}, "method": "One abrupt interface between two stoichiometric slabs in vacuum, at 0 K, with the film strained to the substrate. Indices are on the axes of each space group's standard setting. Each crystal was relaxed beforehand in r²SCAN+rVV10 in VASP. The learned potential PET-MAD ranked its faces and endings, and with D3 chose the arrangement, and but for magnetic metals and some other magnets set the film's thinning and inner displacements and each slab's far face, which DFT holds as they are. r²SCAN+rVV10 in our DFT code (PAW, 480 eV, dipole correction) relaxed up to 6 Å on each side of the interface, and the same atoms of each slab alone, for up to three pairs of endings. The values are those of the pair with the highest work of separation less the cost of its two cuts, which is the potential's less what the bare slabs gain in DFT. Band edges are those of the unstrained bulk crystals in HSE06, plus any spin–orbit shift from r²SCAN in VASP, lined up by the atoms' potentials in each slab's middle, and followed to the interface along any field there.", "check_against_measurements": {"summary": "The valence offsets were compared with published measurements on 103 pairs, whatever face was measured, and the conduction offsets on 40, many of them derived from measured gaps. They were 0.91 and 0.93 eV off (root mean square). Half of the valence offsets were within 0.38 eV, but 19 missed by over 1 eV, and the worst by 3.9 eV. Sorted afterwards, those with a face that is said to be made neutral by a partly filled plane, or with a warning of a field, did no better than predicting no change, and those with a gap of over 6 eV were about 1.2 eV off. The work and the dipole are unchecked. About a fifth of the library was added after this comparison: most of its magnets, ordered alloys and semimetals, every crystal of over 24 atoms, and those with Pr, Nd or a noble gas.", "properties": {"valence offset": {"bar": "missed, with a mean error in a change of 0.92 eV, against a bar of 0.35 and 1.76 for predicting no change", "least_change_taken_as_resolved": "0.95 eV"}, "conduction offset": {"bar": "missed, with a mean error in a change of 0.70 eV, against a bar of 0.35 and 1.42 for predicting no change", "least_change_taken_as_resolved": "0.95 eV"}}}, "warnings": ["Nothing tests how far the two crystals would react in time, or whether this interface could be grown. Other faces, endings or oxygen contents can give very different values."], "caution": "Some of these results are doubtful; see the notes after them.", "substrate": {"formula": "ZrS2", "space_group": "P-3m1", "lattice_lengths_A": [3.678, 3.678, 5.856], "face": "(0001)", "cells_in_the_ending": 1, "outer_planes_before_relaxing": "S, Zr at 1.4 Å, S at 2.9 Å", "on_the_relaxed_bare_face": "each element's outermost atom lies at a depth of 0.0 Å for S and 1.4 Å for Zr", "hse06_gap_eV": 1.67, "r2scan_rvv10_gap_without_spin_orbit_coupling_eV": 1.17, "spin_orbit_coupling_included": true, "bare_ionisation_energy_eV": 6.84, "bare_electron_affinity_eV": 5.17}, "film": {"formula": "SiC", "space_group": "P6_3mc (4H)", "lattice_lengths_A": [3.074, 3.074, 10.063], "face": "(0001)A", "cells_in_the_ending": 4, "outer_planes_before_relaxing": "C, Si₄ at 1.9 Å, C₄ at 2.5 Å", "on_the_relaxed_bare_face": "each element's outermost atom lies at a depth of 0.0 Å for C and 1.0 Å for Si", "note": "The lattice lengths are the unstrained crystal's, and the bare levels the strained film's.", "hse06_gap_eV": 3.14, "r2scan_rvv10_gap_without_spin_orbit_coupling_eV": 2.57, "spin_orbit_coupling_included": false, "bare_ionisation_energy_eV": 7.73, "bare_electron_affinity_eV": 4.59}, "fit": "4 cells of SiC(0001)A on 3 of ZrS₂(0001), with [2-1-10] along [1-100], in 35.1 Å² and 116 atoms; the film is strained by +3.6% and +3.6% in the plane and −0.8% along its normal", "values": {"valence_offset_eV": -1.52, "conduction_offset_eV": -0.05, "work_of_separation_J_per_m2": 1.67, "shortest_distance_across_A": 1.77, "interface_dipole_eV": -0.63, "alignment": "between types I and II, as the two conduction edges are nearly level"}, "standard_errors": {"work_of_separation_J_per_m2": 0.02, "valence_offset_eV": 0.13, "conduction_offset_eV": 0.13, "interface_dipole_eV": 0.15}, "definitions": {"valence_offset_eV": "The film's valence edge less the substrate's.", "conduction_offset_eV": "The film's conduction edge less the substrate's.", "work_of_separation_J_per_m2": "The energy to part the interface into two relaxed slabs, with the film still strained.", "shortest_distance_across_A": "The shortest distance between an atom of the substrate and one of the film.", "interface_dipole_eV": "How far joining raises the film's levels against the substrate's, from where a common vacuum level puts them.", "standard_errors": "Rough allowances for tied endings, a field in a slab, charge in r²SCAN's bands or a semimetal's gap on the k-mesh. They aren't statistical, and leave out the method's own error."}, "search": ["the learned potential PET-MAD, with D3's dispersion, relaxed 30 placings of 3 pairs of endings, and has a work of separation of 1.88 J/m² for this one", "ZrS₂ ends, before relaxing and in one cell of its face, in S, Zr at 1.4 Å, S at 2.9 Å", "SiC(0001)A is made neutral by a partly filled outer plane, and ends, before relaxing and in 4 cells of its face, in C, Si₄ at 1.9 Å, C₄ at 2.5 Å"], "other_endings": ["in the same DFT with SiC ending in another arrangement of the same planes, which ranks 0.09 J/m² behind: valence offset −1.46 eV, conduction offset +0.01 eV, dipole −0.78 eV and work of separation 1.62 J/m², with a bare ionisation energy of 7.52 eV for SiC and C–S nearest across (its joined cell's furthest atom, of S, moved 0.57 Å; less sure, for a field in a slab, next to no gap in the joined cell, states deep in a bare slab's gap and a rearranged bare slab)", "in the same DFT with SiC ending in Si₃, C₄ at 0.6 Å, Si₄ at 2.5 Å, which ranks 0.66 J/m² behind: valence offset −0.40 eV, conduction offset +1.07 eV, dipole −1.62 eV and work of separation 1.15 J/m², with a bare ionisation energy of 5.63 eV for SiC and Si–S nearest across (its joined cell's furthest atom, of Zr, moved 0.25 Å; less sure, for a field in a slab, next to no gap in the joined cell and states deep in a bare slab's gap)", "another pair of endings ties with the first, in this ranking or in the potential's alone, so its values could have come first"], "bonding": "shortest distance across 1.77 Å (C–S, the film's atom first); contacts within 1.17 times their covalent radii and 0.7 Å of both atoms' shortest: C–S 2.8 per nm² at 1.77 Å, Si–S 8.5 per nm² at 2.17–2.29 Å, C–Zr 5.7 per nm² at 2.29 Å", "structure": {"cell_A": [[0.0, 6.37, 0.0], [-5.517, -3.185, 0.0], [0.0, 0.0, 60.48]], "symbols": "S Zr S S Zr S S Zr S S Zr S S Zr S S Zr S S Zr S S Zr S S Zr S S Zr S S Zr S S Zr S C C C Si Si Si Si C C C C Si Si Si Si C C C C Si Si Si Si C C C C Si Si Si Si C C C C Si Si Si Si C C C C Si Si Si Si C C C C Si Si Si Si C C C C Si Si Si Si C C C C Si Si Si Si C C C C Si Si Si Si C", "substrate_atoms": 36, "positions_from_the_learned_potential_A": [[-1.84, 1.05, 7.52], [-3.68, -0.01, 8.96], [-3.68, 2.12, 10.39], [-1.84, 1.06, 13.31], [-3.68, -0.0, 14.75], [-3.68, 2.12, 16.19], [-1.84, 1.06, 19.17], [-3.68, -0.0, 20.61], [-3.68, 2.12, 22.05], [-1.8, 1.06, 24.89], [-3.72, -0.03, 26.01], [-3.82, 2.29, 27.97], [-3.68, 4.24, 7.52], [-0.0, 6.36, 8.96], [-0.0, 2.12, 10.39], [-3.68, -2.12, 13.31], [0.0, 0.0, 14.75], [0.0, 2.12, 16.19], [-3.68, -2.12, 19.17], [0.0, 0.0, 20.61], [0.0, 2.12, 22.05], [-3.63, 4.12, 25.02], [-0.06, 0.24, 26.55], [-4.98, -0.73, 28.02], [-0.0, 4.24, 7.52], [-1.84, 3.17, 8.96], [-1.84, 5.3, 10.39], [0.0, 4.25, 13.31], [-1.84, 3.19, 14.75], [-1.84, 5.31, 16.19], [0.0, 4.25, 19.17], [-1.84, 3.19, 20.61], [-1.84, 5.31, 22.05], [-0.07, 4.35, 25.02], [-1.67, 3.0, 26.52], [-1.76, 5.07, 27.93], [-4.18, -0.26, 52.96], [-1.47, 4.55, 52.96], [-1.47, 1.31, 52.96], [-5.27, 1.09, 52.49], [-5.26, -1.61, 52.49], [-2.37, -0.25, 52.54], [-2.09, 2.93, 52.48], [-5.12, 1.36, 50.6], [-5.12, -1.86, 50.6], [-2.37, -0.25, 50.58], [-2.39, 2.93, 50.6], [-4.18, -0.25, 50.02], [-4.21, 2.93, 50.02], [-1.46, 4.54, 50.02], [-1.46, 1.32, 50.02], [-4.21, -0.25, 48.12], [-4.21, 2.93, 48.12], [-1.45, 4.53, 48.12], [-1.45, 1.34, 48.12], [-0.53, 2.93, 47.51], [-0.53, -0.25, 47.51], [-3.29, -1.84, 47.51], [-3.29, 1.34, 47.51], [-0.53, 2.93, 45.62], [-0.53, -0.25, 45.62], [-3.29, -1.85, 45.62], [-3.29, 1.34, 45.62], [-4.21, -0.25, 45.02], [-4.21, 2.93, 45.02], [-1.45, 4.53, 45.02], [-1.45, 1.34, 45.02], [-4.21, -0.25, 43.13], [-4.21, 2.93, 43.13], [-1.45, 4.53, 43.13], [-1.45, 1.34, 43.13], [-5.13, 1.34, 42.52], [-5.13, -1.84, 42.52], [-2.37, -0.25, 42.52], [-2.37, 2.93, 42.52], [-5.13, 1.34, 40.62], [-5.13, -1.84, 40.62], [-2.37, -0.25, 40.62], [-2.37, 2.93, 40.62], [-4.21, -0.25, 40.03], [-4.21, 2.93, 40.03], [-1.45, 4.53, 40.03], [-1.45, 1.34, 40.03], [-4.21, -0.25, 38.14], [-4.21, 2.93, 38.14], [-1.45, 4.53, 38.14], [-1.45, 1.34, 38.14], [-0.53, 2.93, 37.53], [-0.53, -0.25, 37.53], [-3.29, -1.84, 37.53], [-3.29, 1.34, 37.53], [-0.53, 2.93, 35.63], [-0.53, -0.25, 35.63], [-3.29, -1.85, 35.63], [-3.29, 1.34, 35.63], [-4.21, -0.25, 35.03], [-4.21, 2.93, 35.03], [-1.45, 4.53, 35.03], [-1.45, 1.34, 35.03], [-4.21, -0.26, 33.13], [-4.19, 2.92, 33.13], [-1.46, 4.54, 33.12], [-1.44, 1.35, 33.13], [-5.14, 1.34, 32.55], [-5.12, -1.87, 32.56], [-2.37, -0.22, 32.54], [-2.35, 2.94, 32.54], [-5.16, 1.33, 30.62], [-5.1, -1.92, 30.66], [-2.39, -0.18, 30.61], [-2.32, 2.95, 30.61], [-4.25, -0.29, 30.14], [-4.14, 2.86, 30.08], [-1.49, 4.6, 30.07], [-1.39, 1.37, 29.98], [-0.98, 1.57, 28.16]], "relaxed_positions_A": [[-1.84, 1.05, 7.52], [-3.68, -0.01, 8.96], [-3.68, 2.12, 10.39], [-1.84, 1.06, 13.31], [-3.68, 0.0, 14.75], [-3.68, 2.12, 16.19], [-1.84, 1.06, 19.17], [-3.68, 0.0, 20.61], [-3.68, 2.12, 22.05], [-1.86, 1.0, 24.96], [-3.82, -0.11, 26.0], [-3.81, 2.3, 28.03], [-3.68, 4.24, 7.52], [-0.0, 6.36, 8.96], [-0.0, 2.12, 10.39], [-3.68, -2.12, 13.31], [0.0, 0.0, 14.75], [0.0, 2.12, 16.19], [-3.68, -2.12, 19.17], [0.0, 0.0, 20.61], [0.0, 2.12, 22.05], [-3.61, 4.06, 25.02], [-0.03, 0.27, 26.58], [-4.96, -0.73, 28.02], [-0.0, 4.24, 7.52], [-1.84, 3.17, 8.96], [-1.84, 5.3, 10.39], [0.0, 4.25, 13.31], [-1.84, 3.19, 14.75], [-1.84, 5.31, 16.19], [0.0, 4.25, 19.17], [-1.84, 3.19, 20.61], [-1.84, 5.31, 22.05], [-0.09, 4.39, 25.02], [-1.61, 2.99, 26.52], [-1.74, 5.05, 27.98], [-4.17, -0.24, 53.02], [-1.46, 4.56, 53.02], [-1.46, 1.32, 53.02], [-5.27, 1.11, 52.55], [-5.26, -1.6, 52.55], [-2.37, -0.24, 52.6], [-2.08, 2.95, 52.54], [-5.11, 1.37, 50.66], [-5.11, -1.85, 50.66], [-2.36, -0.24, 50.64], [-2.38, 2.95, 50.66], [-4.18, -0.24, 50.08], [-4.2, 2.95, 50.08], [-1.46, 4.56, 50.08], [-1.46, 1.33, 50.08], [-4.2, -0.24, 48.19], [-4.2, 2.95, 48.19], [-1.44, 4.54, 48.19], [-1.44, 1.36, 48.19], [-0.53, 2.95, 47.58], [-0.53, -0.24, 47.58], [-3.28, -1.83, 47.58], [-3.28, 1.36, 47.58], [-0.52, 2.95, 45.68], [-0.52, -0.24, 45.68], [-3.28, -1.83, 45.68], [-3.28, 1.35, 45.68], [-4.2, -0.24, 45.08], [-4.2, 2.95, 45.08], [-1.44, 4.54, 45.08], [-1.44, 1.36, 45.08], [-4.2, -0.24, 43.19], [-4.2, 2.95, 43.19], [-1.44, 4.54, 43.19], [-1.44, 1.35, 43.19], [-5.12, 1.35, 42.58], [-5.12, -1.83, 42.58], [-2.36, -0.24, 42.58], [-2.36, 2.95, 42.58], [-5.12, 1.36, 40.69], [-5.12, -1.83, 40.69], [-2.36, -0.24, 40.69], [-2.36, 2.95, 40.69], [-4.2, -0.24, 40.09], [-4.2, 2.95, 40.09], [-1.44, 4.54, 40.09], [-1.44, 1.36, 40.09], [-4.2, -0.24, 38.2], [-4.2, 2.95, 38.2], [-1.44, 4.54, 38.2], [-1.44, 1.36, 38.2], [-0.53, 2.95, 37.59], [-0.53, -0.24, 37.59], [-3.28, -1.83, 37.59], [-3.28, 1.36, 37.59], [-0.52, 2.95, 35.69], [-0.52, -0.24, 35.69], [-3.28, -1.83, 35.69], [-3.28, 1.35, 35.69], [-4.2, -0.24, 35.1], [-4.2, 2.95, 35.1], [-1.44, 4.54, 35.1], [-1.44, 1.36, 35.1], [-4.21, -0.24, 33.19], [-4.19, 2.93, 33.2], [-1.45, 4.56, 33.2], [-1.44, 1.36, 33.2], [-5.14, 1.35, 32.6], [-5.11, -1.86, 32.6], [-2.37, -0.21, 32.59], [-2.35, 2.96, 32.59], [-5.16, 1.34, 30.68], [-5.09, -1.9, 30.71], [-2.39, -0.18, 30.67], [-2.33, 2.97, 30.68], [-4.25, -0.28, 30.15], [-4.14, 2.87, 30.1], [-1.49, 4.61, 30.09], [-1.39, 1.38, 30.01], [-0.97, 1.58, 28.2]], "largest_force_eV_per_A": 0.035}, "notes_on_the_results": {"warnings": ["The slab of SiC carries a field, by which its levels are put 0.85 eV lower at the interface than in its middle. The values are less sure for that.", "Alone, the slab of SiC has states deep in its gap, as a face that isn't fully reconstructed does. Its bare levels, the dipole and the work may therefore be far from a real surface's, and so may the line-up where the crystals hardly bond.", "The joined cell has next to no gap in r²SCAN, so the offsets depend on how the states there are filled.", "Alone, the slab of SiC has rearranged, moving an atom of C by 2.0 Å. Its bare levels are that slab's, and the work is measured against it."]}, "run_times": ["structure search with the learned potential PET-MAD and D3 (116 atoms): 578 s on 16 vCPUs (AMD EPYC).", "r²SCAN+rVV10 potentials and edges of a bulk crystal in our DFT code, 2 runs (3 to 8 atoms): 9 to 11 s each on 16 vCPUs (AMD EPYC, Intel Xeon).", "HSE06 band edges of a bulk crystal in our DFT code, 2 runs (3 to 8 atoms): 6 to 8 s each on 16 vCPUs (AMD EPYC).", "r²SCAN+rVV10 relaxation of a slab in our DFT code, 7 runs (36 to 116 atoms): 16 to 609 s each on 16 vCPUs (AMD EPYC, Intel Xeon).", "r²SCAN+rVV10 single point of a slab in our DFT code, 7 runs (36 to 116 atoms): 13 to 125 s each on 16 vCPUs (AMD EPYC, Intel Xeon)."]}